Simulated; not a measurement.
{"formula": "Ag2ZrF6", "space_group": "C2/c", "property": "Bader charges", "method": {"name": "r²SCAN, with Bader's analysis of the density", "program": "our DFT code", "known_error": "In our tests on over 100 crystals, our DFT code's and VASP's mean charges of an element differed by 0.01 e in the median, and by about 0.3 e at most, in perchlorates, where our DFT code's match a calculation with all the electrons."}, "notes": ["A Bader charge is not an oxidation state: in a salt it's usually smaller, and in an alloy it also counts how the atoms share the space.", "Our own script averages the atoms' charges, and gives any maximum of the density on a bond between two like atoms of a non-metal or metalloid to those atoms.", "The remaining notes are on the crystal's structure and ground state.", "r²SCAN puts Cu's and Ag's filled d levels too high, so such a compound's gap is typically 1 to 2 eV too narrow, and can close."], "caution": "The crystal's structure or ground state is in some doubt; see the notes after the results.", "structure": {"cell": {"a": 6.363, "b": 10.996, "c": 6.768, "beta": 94.29}, "sites": [["Ag", "8f", 0.0105, 0.1618, 0.0085], ["Zr", "4e", 0, 0.5489, 0.25], ["F", "8f", 0.0436, 0.3969, 0.0535], ["F", "8f", 0.1964, 0.2995, 0.7255], ["F", "8f", 0.1986, 0.0118, 0.6766]], "relaxed_in": "r²SCAN", "starting_structure": "a guess, made by putting other elements into another crystal's structure, and relaxing or resizing it with learned potentials"}, "values": {"mean_charges_e": {"Ag": 0.82, "Zr": 2.88, "F": -0.75}, "mean_basin_volumes_Å3": {"Ag": 18.2, "Zr": 9.2, "F": 12.1}}, "ground_state": {"method": "r²SCAN", "program": "our DFT code", "energy_above_hull_meV_per_atom": 0, "magnetic_order": "none"}, "notes_on_the_results": {"notes": ["The remaining notes are on the crystal's structure and ground state.", "Learned potentials relaxed some other structures of this formula and put them higher, and DFT didn't calculate them, so one may still be lower."]}, "run_times": {"this_property": ["Our DFT code, r²SCAN single point with Bader charges (18 atoms, 180 k-points): 12 s on 16 vCPUs (AMD EPYC)."]}}